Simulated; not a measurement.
{"material": "amorphous Y₄₅Si₄₃Mg₁₂ oxide", "family": "silicate, aluminate and oxynitride glasses", "design": {"Al": 0, "Mg": 12, "Sr": 0, "La": 0, "Y": 45, "Sc": 0, "Ta": 0, "Ti": 0, "nitrogen": 0}, "nominal_atomic_percent": {"Y": 16.95, "Si": 16.2, "Mg": 4.52, "O": 62.34}, "method": "One small cell of this glass, which a learned potential quenched from the melt. r²SCAN in the DFT code relaxed the atoms without spin, in a cell whose volume the potential had set, and HSE06 was run on the result. A gap lies between a cell's highest filled and lowest empty levels at Γ, so tail and defect states count. The formation energy is from the elements' crystals and O₂ and N₂ molecules, with no correction. The quench is many orders of magnitude faster than any real melt's, and the glass has no hydrogen or pores, so a deposited film may be denser or lighter. This composition may crystallise or unmix when it is really melted.", "check_against_measurements": "None of these values has been checked against measurements.", "atoms_in_the_cell": {"Mg": 4, "O": 51, "Si": 13, "Y": 14}, "shows_crystalline_order": false, "formation_energy_ev_per_atom": -3.322, "r2scan_gap_ev": 4.34, "hse06_gap_ev": 5.365, "relaxation": {"converged": true, "steps": 6, "energy_change_ev": -0.093, "largest_force_left_ev_per_angstrom": 0.038}, "structure_from_the_learned_potential": {"cubic_cell_side_angstrom": 10.271, "positions_angstrom": {"Mg": [[7.007, 0.198, 4.588], [4.941, 5.038, 7.31], [9.613, 1.331, 8.343], [8.798, 5.769, 6.497]], "O": [[0.052, 9.953, 1.409], [1.097, 2.512, 6.904], [2.665, 9.073, 1.348], [2.465, 6.885, 4.736], [4.002, 0.41, 8.449], [10.198, 8.094, 3.366], [1.969, 2.971, 0.035], [5.631, 5.738, 0.85], [4.108, 0.905, 1.487], [4.637, 2.795, 9.86], [10.175, 2.775, 1.526], [10.061, 3.369, 4.901], [7.409, 6.927, 9.678], [5.399, 8.752, 9.952], [0.408, 8.094, 9.832], [6.892, 9.622, 2.688], [5.293, 7.029, 7.898], [8.833, 0.056, 9.695], [2.789, 6.729, 0.113], [9.23, 0.018, 6.853], [7.588, 8.728, 5.42], [6.031, 0.636, 6.336], [1.696, 9.68, 5.491], [9.323, 7.631, 7.052], [7.141, 8.9, 8.013], [1.921, 1.09, 3.619], [7.739, 2.932, 2.696], [4.935, 3.059, 6.914], [5.807, 2.174, 4.391], [9.772, 3.267, 9.145], [3.833, 5.279, 3.186], [4.01, 9.485, 4.211], [4.843, 5.964, 5.55], [8.171, 6.08, 1.815], [5.634, 7.276, 3.398], [3.551, 1.364, 5.639], [1.165, 0.323, 9.388], [6.34, 4.724, 3.856], [8.75, 0.775, 3.931], [7.74, 4.718, 7.642], [2.277, 4.24, 5.133], [8.948, 6.077, 4.609], [6.52, 1.275, 0.57], [5.176, 3.189, 2.052], [1.23, 5.413, 2.92], [3.234, 4.721, 8.443], [7.645, 4.282, 10.218], [0.512, 5.207, 0.267], [7.737, 2.196, 8.338], [2.459, 7.787, 7.531], [0.472, 5.226, 6.768]], "Si": [[2.844, 0.246, 4.664], [10.246, 9.644, 10.066], [0.45, 3.595, 0.218], [8.336, 8.913, 6.853], [6.285, 3.246, 3.242], [5.132, 2.003, 0.903], [5.097, 1.864, 5.862], [8.135, 3.68, 8.783], [7.198, 5.752, 0.543], [2.413, 5.423, 4.01], [0.908, 3.859, 5.983], [5.188, 5.854, 3.974], [6.264, 7.797, 8.932]], "Y": [[0.085, 1.095, 5.126], [4.029, 7.941, 6.066], [3.054, 2.396, 8.243], [1.477, 6.153, 8.643], [8.0, 7.719, 3.412], [4.862, 9.032, 2.075], [3.048, 8.937, 9.375], [0.563, 7.708, 5.354], [6.214, 0.654, 8.647], [8.39, 0.921, 1.787], [1.875, 1.002, 1.444], [3.775, 4.819, 0.433], [9.345, 4.507, 3.075], [1.12, 7.424, 1.603]]}}, "structure_relaxed_by_dft": {"cubic_cell_side_angstrom": 10.271, "positions_angstrom": {"Mg": [[7.051, 0.194, 4.603], [4.935, 5.033, 7.334], [9.599, 1.342, 8.328], [8.799, 5.761, 6.506]], "O": [[0.037, 9.957, 1.401], [1.1, 2.527, 6.922], [2.654, 9.071, 1.376], [2.466, 6.877, 4.736], [4.039, 0.436, 8.463], [10.164, 8.09, 3.333], [1.968, 2.96, 0.041], [5.622, 5.744, 0.818], [4.093, 0.897, 1.406], [4.645, 2.839, 9.848], [10.158, 2.77, 1.511], [10.061, 3.362, 4.904], [7.427, 6.914, 9.687], [5.423, 8.758, 9.942], [0.434, 8.123, 9.817], [6.897, 9.64, 2.695], [5.314, 7.011, 7.907], [8.836, 0.053, 9.671], [2.775, 6.752, 0.089], [9.229, 0.018, 6.836], [7.641, 8.724, 5.404], [6.05, 0.635, 6.336], [1.723, 9.661, 5.49], [9.346, 7.62, 7.044], [7.156, 8.882, 8.002], [1.93, 1.099, 3.638], [7.72, 2.93, 2.725], [4.93, 3.06, 6.915], [5.801, 2.159, 4.397], [9.781, 3.259, 9.142], [3.808, 5.275, 3.186], [4.029, 9.503, 4.203], [4.827, 5.946, 5.558], [8.147, 6.057, 1.828], [5.611, 7.269, 3.408], [3.554, 1.347, 5.662], [1.177, 0.343, 9.406], [6.311, 4.723, 3.853], [8.791, 0.764, 3.919], [7.764, 4.725, 7.661], [2.264, 4.23, 5.138], [8.94, 6.078, 4.618], [6.516, 1.286, 0.563], [5.161, 3.16, 2.057], [1.197, 5.427, 2.958], [3.221, 4.739, 8.444], [7.646, 4.267, 10.229], [0.523, 5.199, 0.273], [7.726, 2.198, 8.331], [2.501, 7.799, 7.551], [0.469, 5.225, 6.769]], "Si": [[2.851, 0.241, 4.667], [10.251, 9.663, 10.059], [0.455, 3.595, 0.219], [8.361, 8.893, 6.849], [6.258, 3.233, 3.251], [5.124, 2.017, 0.876], [5.101, 1.854, 5.873], [8.143, 3.677, 8.795], [7.197, 5.735, 0.541], [2.398, 5.41, 4.024], [0.897, 3.861, 5.99], [5.157, 5.845, 3.978], [6.282, 7.781, 8.94]], "Y": [[0.097, 1.102, 5.129], [4.015, 7.929, 6.056], [3.058, 2.409, 8.243], [1.463, 6.191, 8.633], [7.983, 7.698, 3.405], [4.865, 9.059, 2.092], [3.055, 8.965, 9.386], [0.533, 7.693, 5.287], [6.239, 0.619, 8.666], [8.378, 0.931, 1.783], [1.857, 1.007, 1.457], [3.744, 4.847, 0.419], [9.336, 4.497, 3.085], [1.121, 7.457, 1.589]]}}, "run_times": ["a learned potential's quench at 7 K/ps in LAMMPS, 4 melts to a run, 4 runs (401 atoms): 2,889 to 3,642 s each on 4 vCPUs (AMD EPYC, Intel Xeon).", "a learned potential's quench of 6 small cells in LAMMPS (82 atoms): 211 s on 4 vCPUs (AMD EPYC).", "r²SCAN relaxation, 6 runs (80 to 83 atoms): 26 to 67 s each on 16 vCPUs (AMD EPYC, Intel Xeon).", "r²SCAN single point, 6 runs (80 to 83 atoms): 6 to 21 s each on 16 vCPUs (AMD EPYC, Intel Xeon).", "HSE06 single point, 6 runs (80 to 83 atoms): 11 to 48 s each on 16 vCPUs (AMD EPYC, Intel Xeon)."]}